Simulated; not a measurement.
{"title": "Diffusion of Ta through Ti₂N, as an interstitial", "series": ["Guests in Ti₂N, between the sites", "Ta in conducting nitrides, between the sites"], "method": "Plane-wave PAW DFT in our DFT code, in a neutral periodic cell of the ideal crystal, of fixed size, at 0 K, with no zero-point energy or spin–orbit coupling. The learned potential PET-MAD-S 1.6 proposed starting structures, and gives none of the values. r²SCAN relaxed them with quicker settings: a 2×2×2 k-mesh, a smearing of 0.2 eV, coarser grids, larger cores for a host's late metals, and plane waves that fade out around 390 eV. r²SCAN's energies are single points at those structures, on a 6×6×6 mesh (interpolated from a coarser one) with that cutoff at 510 eV and a search for lower electronic and magnetic states, and are extrapolated from a smearing of 0.1 eV to none. PBEsol, RPBE and optB86b-vdW gave single points on the coarse mesh, with spin only where r²SCAN has moments and with those structures stretched to each one's own lattice, and take r²SCAN's correction for the mesh. Tantalum has 13 valence electrons.", "search": "The potential found 21 forms and tried 105 paths between them. r²SCAN then made 27 relaxations, screened the saddles that could matter by single points, and made 17 climbing-image elastic bands, from bent starts. No saddle's vibrations were calculated. The search lets the guest push out a host atom that stays near, but adds no other defect to the ideal crystal. This is diffusion through the perfect lattice, while in a real film grain boundaries are often much faster.", "definitions": "The migration barrier is the highest saddle of the lowest path found on which the guest can travel without end, over the defect's lowest form. The highest saddle over the guest's own element is the solution energy plus the barrier. The guest comes from body-centred cubic Ta. A relaxation volume is by how much the defect would swell the crystal at a fixed shape (which the bulk modulus also assumes), and directions are on the conventional cell's three axes.", "known_errors": "Interstitials' barriers in compounds haven't been checked against measurements. In tests, a final mesh 1.6 times as dense moved 9 barriers by 0.01 eV on average (0.4% of their size, and 0.03 eV at most), and 21 vacancies' formation energies by 0.03 eV on average (1.4% of their size, and 0.13 eV at most). Cells of twice the size moved 14 barriers by 0.09 eV on average (3.0% of their size, and 0.39 eV at most), and 12 vacancies' formation energies by 0.07 eV on average (2.3% of their size, and 0.29 eV at most). VASP in our DFT code's place moved 7 barriers by 0.01 eV on average (0.3% of their size, and 0.02 eV at most), and 4 vacancies' formation energies by 0.01 eV on average (0.3% of their size, and 0.02 eV at most). The search can miss a lower path or form. Of 53 routes that a test searched again, twice as hard and with other potentials, 4 ended with a saddle or a resting form over 0.1 eV lower, and 2 with one that much higher, by up to 23% of the barrier. ", "host": {"name": "Ti₂N", "structure": "anti-rutile", "space_group": "P4_2/mnm (136)", "r²SCAN lattice constants, Å": [4.935, 4.935, 3.023], "r²SCAN bulk modulus, GPa": 217, "supercell": "96 sites, at least 11.57 Å from their images", "formation energy, eV per atom": {"r²SCAN": -1.47, "PBEsol": -1.47, "RPBE": -1.18, "optB86b-vdW": -1.45}, "r²SCAN chemical potentials, in eV from the pure elements'": {"Ti-rich": {"Ti": 0.0, "N": -4.4}, "N-rich": {"Ti": -2.2, "N": 0.0}}}, "values": {"migration barrier, eV": {"r²SCAN": 1.64, "PBEsol": 1.63, "RPBE": 1.48, "optB86b-vdW": 1.53}, "solution energy, eV": {"r²SCAN": 5.68, "PBEsol": 5.36, "RPBE": 5.57, "optB86b-vdW": 5.22}, "highest saddle over the guest's own element, eV": {"r²SCAN": 7.32, "PBEsol": 6.99, "RPBE": 7.05, "optB86b-vdW": 6.75}, "directions": "That barrier is for travel along [1 1 0] or any equivalent.", "migration barrier in all three dimensions, eV": {"r²SCAN": 1.75, "PBEsol": 1.68, "RPBE": 1.54, "optB86b-vdW": 1.61}, "with the guest never resting on a host atom's site": {"lowest such form over the lowest of all, eV": {"r²SCAN": 0.93, "PBEsol": 0.92, "RPBE": 0.83, "optB86b-vdW": 0.88}, "migration barrier from that form, eV": {"r²SCAN": 0.82, "PBEsol": 0.76, "RPBE": 0.71, "optB86b-vdW": 0.73}}, "agreement": "r²SCAN, PBEsol, RPBE and optB86b-vdW put the migration barrier from 1.48 to 1.64 eV, a spread of 10% of r²SCAN's value."}, "rates": {"about": "Each is log₁₀ of a rate in s⁻¹, as ν exp(−E/kT) with that functional's energy. ν is 1.8 THz, the frequency in a sine-shaped well of the limiting hop's r²SCAN height, length and mass. That leaves out the entropy and the number of equivalent hops, which can add two or more decades, and an error of 0.1 eV is 0.75 decades at 400 °C.", "one interstitial's passages over the highest saddle": {"100 °C": {"r²SCAN": -9.9, "PBEsol": -9.7, "RPBE": -7.7, "optB86b-vdW": -8.4}, "400 °C": {"r²SCAN": -0.0, "PBEsol": 0.1, "RPBE": 1.2, "optB86b-vdW": 0.8}, "800 °C": {"r²SCAN": 4.6, "PBEsol": 4.6, "RPBE": 5.3, "optB86b-vdW": 5.1}}}, "the lowest form, in r²SCAN": {"form": "The guest is on a site of Ti, 0.06 Å from its centre. An atom of Ti (3.0 Å from the guest) lies off the sites, 2.01 Å from an atom of Ti.", "guest's nearest atoms' distances, Å": {"N": [2.08, 2.11, 2.11]}, "guest's moment, μB": 0.0, "relaxation volume, Å³": 13.7, "atoms around the guest (x y z from it, Å)": "N -1.44 1.51 0.00; N 1.14 -1.03 1.45; N 1.14 -1.03 -1.45; Ti -0.48 -2.43 1.52; Ti -0.48 -2.43 -1.52; Ti -2.43 0.47 1.52; Ti -2.43 0.47 -1.52; Ti -0.38 2.47 -1.52; Ti -0.38 2.47 1.52; Ti 2.34 0.77 1.63; Ti 2.34 0.77 -1.63; Ti 2.84 -0.89 0.00; Ti 0.03 -0.01 3.02; Ti 0.03 -0.01 -3.02; Ti 1.74 -2.58 0.00; Ti -2.88 -1.98 0.00"}, "the highest saddle, in r²SCAN": {"on a hop in which": "the guest moves 2.09 Å, an atom of Ti moves 1.49 Å and an atom of Ti moves 1.49 Å", "guest's nearest atoms' distances, Å": {"Ti": [2.32, 2.32, 2.52, 2.52, 2.58, 2.58], "N": [2.39, 2.39, 2.87, 2.87]}, "guest's moment, μB": 0.0, "relaxation volume, Å³": 15.7, "atoms around the guest (x y z from it, Å)": "Ti 1.28 1.91 -0.29; Ti -1.28 -1.91 -0.29; N -2.38 0.01 -0.18; N 2.38 -0.01 -0.18; Ti 1.69 -1.23 1.41; Ti -1.69 1.22 1.41; Ti -1.53 1.12 -1.75; Ti 1.53 -1.12 -1.75; N 0.02 2.56 1.30; N -0.02 -2.56 1.30; N 0.00 2.61 -1.77; N 0.00 -2.61 -1.77; Ti 0.96 1.42 2.76; Ti -0.96 -1.42 2.76"}, "path": {"about": "Energies here are r²SCAN's with the quicker settings, over form A, which is the lowest with the final ones. These hops can be repeated without end, and each round advances the guest by 3.49 Å along [1 1 0] on average.", "forms": {"A": {"energy, eV": 0.0, "form": "The guest is on a site of Ti, 0.06 Å from its centre. An atom of Ti (3.0 Å from the guest) lies off the sites, 2.01 Å from an atom of Ti."}, "B": {"energy, eV": 0.0, "form": "The guest is on a site of Ti, 0.09 Å from its centre. An atom of Ti (2.8 Å from the guest) lies off the sites, 2.01 Å from an atom of Ti."}, "C": {"energy, eV": 0.92, "form": "The guest lies off the sites, 0.74 Å from the nearest. Empty or shared site: Ti (0.7 Å from the guest). An atom of Ti lies off the sites, 2.19 Å from the guest."}}, "hops": [{"from": "A", "to": "B", "in which": "an atom of Ti moves 2.19 Å, an atom of Ti moves 1.27 Å and an atom of Ti moves 1.25 Å", "top, eV": 0.5}, {"from": "B", "to": "C", "in which": "an atom of Ti moves 1.76 Å", "top, eV": 1.08}, {"from": "C", "to": "C", "in which": "the guest moves 2.09 Å, an atom of Ti moves 1.49 Å and an atom of Ti moves 1.49 Å", "top, eV": 1.62}, {"from": "C", "to": "B", "in which": "an atom of Ti moves 1.76 Å", "top, eV": 1.08}, {"from": "B", "to": "A", "in which": "an atom of Ti moves 2.19 Å, an atom of Ti moves 1.27 Å and an atom of Ti moves 1.25 Å", "top, eV": 0.5}, {"from": "A", "to": "A", "in which": "an atom of Ti moves 0.81 Å and an atom of Ti moves 0.81 Å", "top, eV": 0.27}]}, "run_times": ["r²SCAN relaxation of the perfect supercell, in our DFT code (96 atoms): 59 s on 16 vCPUs (AMD EPYC).", "r²SCAN single points at the full cutoff, on the fine mesh with a search for lower electronic states, and on the coarse mesh, in our DFT code, 5 runs (96 to 97 atoms): 643 to 1,797 s each on 16 vCPUs (AMD EPYC, Intel Xeon).", "single points in PBEsol, RPBE, optB86b-vdW, in our DFT code, 2 runs (96 to 97 atoms): 85 to 1,383 s each on 8 vCPUs (AMD EPYC, Intel Xeon).", "relaxations of a reference crystal or molecule in each functional, in our DFT code, 8 runs (1 to 6 atoms): 5 to 43 s each on 8 vCPUs (AMD EPYC).", "a search for forms and paths with the learned potential PET-MAD-S 1.6, which only proposes structures, 2 runs (97 atoms): 2,003 to 3,553 s each on 8 vCPUs (AMD EPYC).", "a stretch of the search for the lowest path, which is many r²SCAN relaxations and elastic bands, in our DFT code, 6 runs (97 atoms): 2,205 to 3,885 s each on 16 vCPUs (AMD EPYC, Intel Xeon)."]}